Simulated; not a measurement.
{"formula": "Y2Pd4CuP3", "space_group": "P-4m2", "property": "plasma frequency and Fermi velocity", "method": {"name": "r²SCAN", "program": "The DFT code and BoltzTraP2 26.3.1", "known_error": "In our tests on 28 metals, its plasma frequencies missed the measured ones by 13% in the median and were mostly too high, most of all in the magnets Fe and FeSn, at 1.7 and 2.6 times the measured."}, "notes": ["BoltzTraP2 interpolated the bands from 312 irreducible k-points. The sums over the Fermi surface are at 300 K, without spin–orbit coupling. The plasma frequency is Drude's, unscreened. All electrons are taken to have one mean free path λ, which isn't calculated. Correlations that make electrons heavier are left out."], "values": {"plasma_frequency_eV": 3.8, "rms_fermi_velocity_1e5_m_per_s": 5.03, "resistivity_times_mean_free_path_1e-16_ohm_m2": 18.3, "lowest_plasma_frequency_eV": 2.66, "highest_plasma_frequency_eV": 4.26, "resistivity_times_mean_free_path_along_best_axis_1e-16_ohm_m2": 14.4, "resistivity_times_mean_free_path_along_worst_axis_1e-16_ohm_m2": 39.4}, "structure": {"cell": {"a": 4.112, "c": 9.899}, "sites": [["Y", "2g", 0, 0.5, 0.246], ["Pd", "1a", 0, 0, 0], ["Pd", "1b", 0.5, 0.5, 0], ["Pd", "2g", 0, 0.5, 0.6287], ["Cu", "1c", 0.5, 0.5, 0.5], ["P", "1d", 0, 0, 0.5], ["P", "2g", 0, 0.5, 0.8609]], "relaxed_in": "r²SCAN", "starting_structure": "a guess, made by putting other elements into a known structure and scaling its cell"}, "ground_state": {"method": "r²SCAN", "program": "dft", "energy_above_hull_meV_per_atom": 107, "magnetic_order": "none"}, "notes_on_the_results": {"notes": ["The plasma frequency is 4.26 eV in the ab plane and 2.66 along c, with a root mean square of 3.80. On their own k-mesh, these sums have 0.37 states per eV and atom at the Fermi level.", "The resistivity times λ is 14.4 × 10⁻¹⁶ Ω m² in the ab plane and 39.4 along c, with a harmonic mean of 18.3."]}, "run_times": {"this_property": ["r²SCAN single point with band energies (10 atoms, 256 k-points, bands at 56 k-points): 23 s on 4 vCPUs (AMD EPYC).", "r²SCAN single point with band energies, 4 runs (10 atoms, 256 k-points): from 15 s (bands at 135 k-points) to 27 s (bands at 320 k-points) on 16 vCPUs (AMD EPYC), summing to 83 s.", "BoltzTraP2, band interpolation and Boltzmann transport, 3 runs (10 atoms, 6 bands): from 4 s (56 irreducible k-points) to 4 s (312 irreducible k-points) on 4 vCPUs (AMD EPYC), summing to 12 s.", "Together these used 24 vCPU-minutes."]}}